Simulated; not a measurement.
{"material": "C2/m Pt₃Si(10-1) on Fm-3m MgS(100)", "family": "metals on semiconductors and insulators", "design": {"substrate": "MgS", "film": "Pt3Si", "fit": 1}, "method": "One abrupt interface between two stoichiometric slabs in vacuum, at 0 K, with the film strained to the substrate. Each crystal was relaxed beforehand in r²SCAN+rVV10 in VASP. The learned potential PET-MAD ranked its faces and endings, and with D3 chose the arrangement, and but for a ferromagnet set the film's thinning and inner displacements and each slab's far face, which DFT holds as they are. r²SCAN+rVV10 in our DFT code (PAW, 480 eV, dipole correction) relaxed up to 6 Å on each side of the interface, and the same atoms of each slab alone, for up to three pairs of endings. The values are those of the pair with the highest work of separation less what its two cuts cost in the potential. Band edges are those of the unstrained bulk crystals in HSE06, plus any spin–orbit shift from r²SCAN in VASP, lined up by the atoms' potentials in each slab's middle, and followed to the interface along any field there.", "check_against_measurements": {"summary": "The barriers were compared with published measurements on 249 pairs, whatever face was measured and with a pair's two barriers related by its measured gap, and were 0.45 eV off for electrons and 0.53 for holes (root mean square), with the largest misses on wide gaps. Their differences between two substrates under one metal beat predicting none, though for electrons only narrowly without the gaps of over 5 eV, but those between two metals on one substrate didn't: they were 0.44 eV off against 0.38, though 70% of those measured at 0.2 eV or more had the right sign. The works were compared with those of 62 pairs, mostly from liquid drops on ceramics or glass and then raised by 28% (the median by which the solid metals' calculated surface energies exceed their liquids' measured surface tensions), and were 0.76 J/m² too high on average, most of all on nitrides, SiC and diamond, and their differences were worse than predicting none (1.04 against 0.54 J/m²). The dipole is unchecked. Where two metals' barriers were calculated to differ by 0.65 eV or more, the measured difference was typically a third of that, so a ranking of metals is the calculation's, and may not hold in real contacts. The 25 electron barriers that were calculated at 0.6 eV or less, with 1.5 eV or more for holes, were 0.5 eV too low on average. About a fifth of the library was added after this comparison: most of its magnets, ordered alloys and semimetals, every crystal of over 24 atoms, and those with Pr, Nd or a noble gas. Eleven electron barriers with those metals, seven of them Cr's, were then 0.77 eV off, or 0.43 without Cr on BN, which was 2.2 eV too low. Three more were stopped unfinished.", "properties": {"electron barrier": {"bar": "missed, with an error in a change of substrate of 0.63 eV, against a bar of 0.40 and 1.31 for predicting no change", "least_change_taken_as_resolved": "0.65 eV"}, "hole barrier": {"bar": "missed, with an error in a change of substrate of 0.80 eV, against a bar of 0.40 and 1.71 for predicting no change", "least_change_taken_as_resolved": "0.8 eV"}}, "failed": {"a barrier's change between two metals on one substrate": "an error of 0.44 eV, against a bar of 0.40 and 0.38 for predicting no change", "work of separation": "an error in a change of 1.04 J/m², against a bar of 0.45 and 0.54 for predicting no change"}}, "known_limit": "Against measurements of liquid metals on crystals with a gap, this method's works of separation did worse than predicting no change. They are those of ideal, clean faces, and can be many times the measured ones, above all on diamond, SiC and nitrides. Our DFT code often warns that a k-mesh, which is shifted off Γ, lacks the crystal's symmetry. For 107 bulk crystals with that warning, the HSE06 gaps were within 0.1 eV of VASP's. Its effect on the slabs is untested.", "warnings": ["Nothing tests whether the two crystals would react, or whether this interface could be grown. Other faces, endings or oxygen contents can give very different values."], "substrate": {"formula": "MgS", "space_group": "Fm-3m", "lattice_lengths_A": [5.18, 5.18, 5.18], "face": "(100)", "cells_in_the_ending": 1, "outer_planes_before_relaxing": "MgS, MgS at 2.6 Å", "hse06_gap_eV": 3.83, "spin_orbit_coupling_included": false, "bare_ionisation_energy_eV": 5.99, "bare_electron_affinity_eV": 2.16}, "film": {"formula": "Pt3Si", "space_group": "C2/m", "lattice_lengths_A": [7.682, 7.844, 5.382], "face": "(10-1)", "cells_in_the_ending": 1, "outer_planes_before_relaxing": "Si, Pt at 0.3 Å, Pt₄ at 1.1 Å, Pt at 1.9 Å", "bare_work_function_eV": 5.27}, "fit": "3 cells of Pt₃Si(10-1) on 10 of MgS(100), with [010] along [01-3], in 134.2 Å² and 260 atoms; the film is strained by +4.4% and −2.8% in the plane and −0.7% along its normal", "values": {"electron_barrier_eV": 1.9, "hole_barrier_eV": 1.93, "work_of_separation_J_per_m2": 0.89, "shortest_distance_across_A": 2.21, "interface_dipole_eV": 1.2}, "standard_errors": {}, "definitions": {"electron_barrier_eV": "The substrate's conduction edge less the Fermi level.", "hole_barrier_eV": "The Fermi level less the substrate's valence edge.", "work_of_separation_J_per_m2": "The energy to part the interface into two relaxed slabs, with the film still strained.", "shortest_distance_across_A": "The shortest distance between an atom of the substrate and one of the film.", "interface_dipole_eV": "How far joining raises the film's levels against the substrate's, from where a common vacuum level puts them."}, "search": ["the learned potential PET-MAD, with D3's dispersion, relaxed 32 placings, and has a work of separation of 1.10 J/m² for this one", "MgS ends, before relaxing and in one cell of its face, in MgS, MgS at 2.6 Å", "Pt₃Si ends, before relaxing and in one cell of its face, in Si, Pt at 0.3 Å, Pt₄ at 1.1 Å, Pt at 1.9 Å"], "other_endings": [], "bonding": "shortest distance across 2.21 Å (Si–S, the film's atom first); contacts within 1.17 times their covalent radii and 0.7 Å of both atoms' shortest: Si–S 1.5 per nm² at 2.21–2.22 Å, Pt–S 3.7 per nm² at 2.49–2.60 Å, Si–Mg 1.5 per nm² at 2.70–2.92 Å, Pt–Mg 9.7 per nm² at 2.71–3.21 Å", "structure": {"cell_A": [[3.663, 7.326, 0.0], [-14.652, 7.326, 0.0], [0.0, 0.0, 43.2]], "symbols": "Mg S Mg S Mg S Mg S Mg S Mg S Mg S Mg S Mg S Mg S Mg S Mg S Mg S Mg S Mg S Mg S Mg S Mg S Mg S Mg S Mg S Mg S Mg S Mg S Mg S Mg S Mg S Mg S Mg S Mg S Mg S Mg S Mg S Mg S Mg S Mg S Mg S Mg S Mg S Mg S Mg S Mg S Mg S Mg S Mg S Mg S Mg S Mg S Mg S Mg S Mg S Mg S Mg S Mg S Mg S Mg S Mg S Mg S Mg S Mg S Mg S Mg S Mg S Mg S Mg S Mg S Mg S Mg S Mg S Mg S Si Pt Pt Pt Pt Pt Pt Si Si Pt Pt Pt Pt Pt Pt Si Si Pt Pt Pt Pt Pt Pt Si Si Pt Pt Pt Pt Pt Pt Si Si Pt Pt Pt Pt Pt Pt Si Si Pt Pt Pt Pt Pt Pt Si Si Pt Pt Pt Pt Pt Pt Si Si Pt Pt Pt Pt Pt Pt Si Si Pt Pt Pt Pt Pt Pt Si Si Pt Pt Pt Pt Pt Pt Si Si Pt Pt Pt Pt Pt Pt Si Si Pt Pt Pt Pt Pt Pt Si Si Pt Pt Pt Pt Pt Pt Si Si Pt Pt Pt Pt Pt Pt Si Si Pt Pt Pt Pt Pt Pt Si", "substrate_atoms": 140, "positions_from_the_learned_potential_A": [[-7.33, 10.99, 6.79], [-9.16, 9.15, 6.61], [-9.16, 9.16, 9.22], [-10.99, 10.99, 9.3], [-10.99, 7.33, 11.86], [-9.16, 9.16, 11.86], [-9.16, 9.16, 14.45], [-7.33, 7.33, 14.45], [-10.99, 7.33, 17.04], [-9.16, 9.16, 17.04], [-9.15, 9.22, 19.59], [-10.99, 7.36, 19.64], [-10.8, 7.42, 22.17], [-9.14, 9.28, 22.19], [-10.99, 7.32, 6.79], [-9.16, 12.82, 6.61], [-9.16, 12.82, 9.22], [-10.99, 14.65, 9.3], [-10.99, 10.99, 11.86], [-9.16, 12.82, 11.86], [-9.16, 12.82, 14.45], [-7.33, 10.99, 14.45], [-10.99, 10.99, 17.04], [-9.16, 12.82, 17.04], [-9.17, 12.82, 19.55], [-10.98, 11.0, 19.65], [-10.91, 10.9, 22.99], [-9.09, 12.88, 22.19], [-3.67, 7.32, 6.79], [-5.5, 5.49, 6.61], [-5.49, 5.49, 9.22], [-7.33, 7.32, 9.3], [-7.33, 3.66, 11.86], [-5.49, 5.49, 11.86], [-5.49, 5.49, 14.45], [-3.66, 3.66, 14.45], [-7.33, 3.66, 17.04], [-5.49, 5.49, 17.04], [-5.49, 5.51, 19.57], [-7.3, 3.67, 19.56], [-3.66, 10.94, 22.0], [-5.54, 5.54, 22.33], [-3.67, 10.99, 6.79], [-5.5, 9.15, 6.61], [-5.49, 9.16, 9.22], [-7.33, 10.99, 9.3], [-7.33, 7.33, 11.86], [-5.49, 9.16, 11.86], [-5.49, 9.16, 14.45], [-3.66, 7.33, 14.45], [-7.33, 7.33, 17.04], [-5.49, 9.16, 17.04], [-5.54, 9.18, 19.61], [-7.32, 7.33, 19.66], [-7.3, 7.36, 22.29], [-5.5, 9.19, 22.15], [-7.33, 7.32, 6.79], [-9.16, 5.49, 6.61], [-9.16, 5.49, 9.22], [-10.99, 7.32, 9.3], [-7.33, 10.99, 11.86], [-9.16, 5.49, 11.86], [-9.16, 5.49, 14.45], [-3.66, 10.99, 14.45], [-7.33, 10.99, 17.04], [-9.16, 5.49, 17.04], [-9.16, 5.52, 19.63], [-7.33, 11.04, 19.67], [-7.23, 11.0, 22.42], [-9.1, 5.51, 22.23], [-0.0, 7.32, 6.79], [-1.83, 5.49, 6.61], [-1.83, 5.49, 9.22], [-3.66, 7.32, 9.3], [-3.66, 3.66, 11.86], [-1.83, 5.49, 11.86], [-1.83, 5.49, 14.45], [-0.0, 3.66, 14.45], [-3.66, 3.66, 17.04], [-1.83, 5.49, 17.04], [-1.86, 5.49, 19.65], [-3.66, 3.67, 19.67], [-3.77, 3.75, 22.31], [-1.89, 5.47, 22.3], [-3.67, 3.66, 6.79], [-1.83, 9.15, 6.61], [-1.83, 9.16, 9.22], [-3.66, 10.99, 9.3], [-3.66, 7.33, 11.86], [-1.83, 9.16, 11.86], [-1.83, 9.16, 14.45], [-0.0, 7.33, 14.45], [-3.66, 7.33, 17.04], [-1.83, 9.16, 17.04], [-1.8, 9.13, 19.62], [-3.67, 7.32, 19.63], [-3.7, 7.49, 22.17], [-1.79, 9.17, 22.18], [-10.99, 10.99, 6.79], [-12.82, 9.15, 6.61], [-12.82, 9.16, 9.22], [-0.0, 3.66, 9.3], [0.0, 0.0, 11.86], [-12.82, 9.16, 11.86], [-12.82, 9.16, 14.45], [-10.99, 7.33, 14.45], [0.0, 0.0, 17.04], [-12.82, 9.16, 17.04], [-12.8, 9.18, 19.62], [-0.0, 0.0, 19.69], [3.64, 7.28, 22.29], [-12.82, 9.11, 22.34], [3.66, 7.32, 6.79], [1.83, 5.49, 6.61], [1.83, 5.49, 9.22], [-0.0, 7.32, 9.3], [-0.0, 3.66, 11.86], [1.83, 5.49, 11.86], [1.83, 5.49, 14.45], [-10.99, 10.99, 14.45], [-0.0, 3.66, 17.04], [1.83, 5.49, 17.04], [1.86, 5.43, 19.64], [-0.03, 3.63, 19.71], [-0.04, 3.62, 22.34], [1.84, 5.45, 22.26], [-0.0, 3.66, 6.79], [-1.83, 1.83, 6.61], [-1.83, 1.83, 9.22], [-3.66, 3.66, 9.3], [-0.0, 7.33, 11.86], [-1.83, 1.83, 11.86], [-1.83, 1.83, 14.45], [-0.0, 0.0, 14.45], [-0.0, 7.33, 17.04], [-1.83, 1.83, 17.04], [-1.86, 1.81, 19.53], [0.01, 7.27, 19.65], [-0.08, 7.19, 22.26], [-1.88, 1.75, 22.14], [-0.28, 0.34, 36.59], [-0.78, 5.16, 36.27], [-3.06, 3.49, 35.77], [-0.81, 7.99, 35.78], [1.5, 6.53, 35.79], [-0.51, 2.52, 35.79], [1.83, 3.86, 34.98], [-2.41, 1.4, 34.81], [-1.03, 5.29, 34.08], [-0.31, 0.35, 33.83], [1.08, 5.92, 33.1], [-0.27, 3.22, 33.1], [-2.88, 4.14, 33.07], [-1.22, 7.46, 33.07], [-2.51, 1.45, 32.43], [1.77, 3.89, 32.03], [-0.4, 0.4, 31.52], [-1.0, 5.27, 31.19], [-3.25, 3.53, 30.44], [-0.93, 8.11, 30.44], [1.37, 6.61, 30.44], [-0.67, 2.58, 30.44], [1.69, 3.92, 29.68], [-2.55, 1.48, 29.4], [-1.04, 5.44, 28.82], [-0.45, 0.38, 28.51], [1.03, 6.05, 27.81], [-0.37, 3.33, 27.88], [-2.93, 4.28, 27.82], [-1.29, 7.59, 27.71], [-2.58, 1.63, 27.08], [1.68, 3.91, 26.76], [-0.38, 0.68, 26.15], [-0.95, 5.39, 26.04], [-13.14, 8.56, 24.73], [-10.85, 13.18, 25.24], [1.29, 6.9, 25.18], [-0.63, 2.86, 25.14], [1.57, 4.35, 24.5], [-2.43, 1.69, 24.27], [-5.17, 2.78, 36.59], [-5.66, 7.6, 36.27], [-7.94, 5.93, 35.77], [-5.69, 10.43, 35.78], [-3.38, 8.97, 35.79], [-5.39, 4.96, 35.79], [-3.06, 6.3, 34.98], [-7.3, 3.84, 34.81], [-5.91, 7.73, 34.08], [-5.19, 2.79, 33.83], [-3.8, 8.37, 33.1], [-5.16, 5.66, 33.1], [-7.77, 6.58, 33.07], [-6.11, 9.9, 33.07], [-7.4, 3.89, 32.43], [-3.11, 6.33, 32.03], [-5.29, 2.84, 31.52], [-5.88, 7.71, 31.19], [-8.13, 5.97, 30.44], [-5.82, 10.55, 30.44], [-3.52, 9.05, 30.44], [-5.55, 5.03, 30.44], [-3.19, 6.36, 29.68], [-7.39, 3.89, 29.5], [-5.98, 7.59, 28.83], [-5.3, 2.89, 28.42], [-3.95, 8.39, 27.83], [-5.32, 5.59, 27.55], [-7.89, 6.59, 27.75], [-6.28, 9.82, 27.84], [-7.72, 3.87, 27.21], [-3.21, 6.43, 26.71], [-5.42, 3.0, 26.08], [-6.05, 7.77, 25.9], [-3.33, 3.65, 25.12], [-1.02, 8.32, 24.93], [-3.64, 8.99, 25.14], [-5.54, 5.23, 24.78], [-2.93, 6.31, 24.45], [-7.47, 3.94, 24.8], [-10.05, 5.22, 36.59], [-10.54, 10.04, 36.27], [-12.83, 8.37, 35.77], [-10.58, 12.87, 35.78], [-8.27, 11.42, 35.79], [-10.28, 7.4, 35.79], [-7.94, 8.75, 34.98], [-12.18, 6.28, 34.81], [-10.8, 10.17, 34.08], [-10.08, 5.24, 33.83], [-8.69, 10.81, 33.1], [-10.04, 8.11, 33.1], [-12.65, 9.03, 33.07], [-10.99, 12.34, 33.07], [-12.28, 6.34, 32.43], [-8.0, 8.77, 32.03], [-10.17, 5.28, 31.52], [-10.76, 10.16, 31.19], [-13.02, 8.41, 30.44], [-10.7, 12.99, 30.44], [-8.4, 11.49, 30.44], [-10.44, 7.47, 30.44], [-8.07, 8.81, 29.68], [-12.3, 6.34, 29.41], [-10.97, 10.09, 28.84], [-10.2, 5.23, 28.44], [-8.88, 10.77, 27.85], [-10.21, 8.11, 27.76], [-12.84, 8.96, 27.59], [-11.1, 12.3, 27.84], [-12.43, 6.26, 27.09], [-8.12, 8.76, 26.74], [-10.32, 5.29, 26.07], [-10.94, 10.19, 25.84], [-8.29, 6.11, 25.05], [-6.02, 10.52, 25.1], [-8.58, 11.46, 25.16], [-10.65, 7.48, 25.04], [-8.34, 8.86, 24.46], [-12.44, 6.25, 24.27]], "relaxed_positions_A": [[-7.33, 10.99, 6.79], [-9.16, 9.15, 6.61], [-9.16, 9.16, 9.22], [-10.99, 10.99, 9.3], [-10.99, 7.33, 11.86], [-9.16, 9.16, 11.86], [-9.16, 9.16, 14.45], [-7.33, 7.33, 14.45], [-10.99, 7.33, 17.04], [-9.16, 9.16, 17.04], [-9.14, 9.21, 19.6], [-11.02, 7.37, 19.64], [-10.8, 7.39, 22.18], [-9.15, 9.26, 22.22], [-10.99, 7.32, 6.79], [-9.16, 12.82, 6.61], [-9.16, 12.82, 9.22], [-10.99, 14.65, 9.3], [-10.99, 10.99, 11.86], [-9.16, 12.82, 11.86], [-9.16, 12.82, 14.45], [-7.33, 10.99, 14.45], [-10.99, 10.99, 17.04], [-9.16, 12.82, 17.04], [-9.17, 12.8, 19.56], [-10.99, 10.99, 19.64], [-10.9, 10.83, 23.13], [-9.12, 12.86, 22.24], [-3.67, 7.32, 6.79], [-5.5, 5.49, 6.61], [-5.49, 5.49, 9.22], [-7.33, 7.32, 9.3], [-7.33, 3.66, 11.86], [-5.49, 5.49, 11.86], [-5.49, 5.49, 14.45], [-3.66, 3.66, 14.45], [-7.33, 3.66, 17.04], [-5.49, 5.49, 17.04], [-5.51, 5.51, 19.6], [-7.3, 3.66, 19.56], [-3.69, 10.91, 22.01], [-5.55, 5.53, 22.36], [-3.67, 10.99, 6.79], [-5.5, 9.15, 6.61], [-5.49, 9.16, 9.22], [-7.33, 10.99, 9.3], [-7.33, 7.33, 11.86], [-5.49, 9.16, 11.86], [-5.49, 9.16, 14.45], [-3.66, 7.33, 14.45], [-7.33, 7.33, 17.04], [-5.49, 9.16, 17.04], [-5.56, 9.17, 19.6], [-7.35, 7.32, 19.64], [-7.33, 7.33, 22.31], [-5.53, 9.15, 22.09], [-7.33, 7.32, 6.79], [-9.16, 5.49, 6.61], [-9.16, 5.49, 9.22], [-10.99, 7.32, 9.3], [-7.33, 10.99, 11.86], [-9.16, 5.49, 11.86], [-9.16, 5.49, 14.45], [-3.66, 10.99, 14.45], [-7.33, 10.99, 17.04], [-9.16, 5.49, 17.04], [-9.18, 5.5, 19.62], [-7.35, 11.03, 19.63], [-7.18, 10.97, 22.57], [-9.14, 5.5, 22.15], [-0.0, 7.32, 6.79], [-1.83, 5.49, 6.61], [-1.83, 5.49, 9.22], [-3.66, 7.32, 9.3], [-3.66, 3.66, 11.86], [-1.83, 5.49, 11.86], [-1.83, 5.49, 14.45], [0.0, 3.66, 14.45], [-3.66, 3.66, 17.04], [-1.83, 5.49, 17.04], [-1.86, 5.49, 19.65], [-3.66, 3.67, 19.67], [-3.8, 3.75, 22.35], [-1.92, 5.49, 22.32], [-3.67, 3.66, 6.79], [-1.83, 9.15, 6.61], [-1.83, 9.16, 9.22], [-3.66, 10.99, 9.3], [-3.66, 7.33, 11.86], [-1.83, 9.16, 11.86], [-1.83, 9.16, 14.45], [0.0, 7.33, 14.45], [-3.66, 7.33, 17.04], [-1.83, 9.16, 17.04], [-1.8, 9.13, 19.63], [-3.67, 7.31, 19.62], [-3.73, 7.48, 22.18], [-1.79, 9.16, 22.17], [-10.99, 10.99, 6.79], [-12.82, 9.15, 6.61], [-12.82, 9.16, 9.22], [-0.0, 3.66, 9.3], [0.0, 0.0, 11.86], [-12.82, 9.16, 11.86], [-12.82, 9.16, 14.45], [-10.99, 7.33, 14.45], [0.0, 0.0, 17.04], [-12.82, 9.16, 17.04], [-12.81, 9.18, 19.63], [-0.01, -0.0, 19.69], [3.61, 7.24, 22.28], [-12.86, 9.05, 22.43], [3.66, 7.32, 6.79], [1.83, 5.49, 6.61], [1.83, 5.49, 9.22], [-0.0, 7.32, 9.3], [0.0, 3.66, 11.86], [1.83, 5.49, 11.86], [1.83, 5.49, 14.45], [-10.99, 10.99, 14.45], [0.0, 3.66, 17.04], [1.83, 5.49, 17.04], [1.85, 5.41, 19.66], [-0.04, 3.62, 19.74], [-0.05, 3.63, 22.41], [1.81, 5.44, 22.29], [-0.0, 3.66, 6.79], [-1.83, 1.83, 6.61], [-1.83, 1.83, 9.22], [-3.66, 3.66, 9.3], [0.0, 7.33, 11.86], [-1.83, 1.83, 11.86], [-1.83, 1.83, 14.45], [0.0, 0.0, 14.45], [0.0, 7.33, 17.04], [-1.83, 1.83, 17.04], [-1.87, 1.81, 19.54], [0.01, 7.27, 19.65], [-0.11, 7.2, 22.27], [-1.89, 1.74, 22.18], [-0.24, 0.33, 36.66], [-0.74, 5.15, 36.34], [-3.02, 3.48, 35.83], [-0.77, 7.98, 35.84], [1.54, 6.53, 35.85], [-0.47, 2.51, 35.85], [1.87, 3.86, 35.04], [-2.37, 1.39, 34.87], [-0.99, 5.28, 34.15], [-0.27, 0.35, 33.89], [1.12, 5.92, 33.16], [-0.23, 3.22, 33.16], [-2.84, 4.14, 33.13], [-1.18, 7.45, 33.14], [-2.47, 1.45, 32.49], [1.81, 3.88, 32.1], [-0.36, 0.39, 31.58], [-0.96, 5.26, 31.26], [-3.21, 3.52, 30.5], [-0.89, 8.1, 30.5], [1.41, 6.6, 30.5], [-0.63, 2.58, 30.5], [1.73, 3.91, 29.75], [-2.49, 1.46, 29.47], [-1.01, 5.46, 28.9], [-0.41, 0.37, 28.56], [1.06, 6.03, 27.84], [-0.33, 3.36, 27.94], [-2.89, 4.29, 27.88], [-1.26, 7.61, 27.78], [-2.56, 1.65, 27.17], [1.72, 3.92, 26.83], [-0.43, 0.71, 26.2], [-0.98, 5.4, 26.1], [-13.11, 8.57, 24.86], [-10.83, 13.22, 25.32], [1.27, 6.92, 25.23], [-0.61, 2.9, 25.2], [1.6, 4.37, 24.59], [-2.4, 1.71, 24.32], [-5.13, 2.77, 36.66], [-5.62, 7.59, 36.34], [-7.9, 5.93, 35.83], [-5.65, 10.42, 35.84], [-3.34, 8.97, 35.85], [-5.35, 4.95, 35.85], [-3.02, 6.3, 35.04], [-7.26, 3.83, 34.87], [-5.87, 7.72, 34.15], [-5.15, 2.79, 33.89], [-3.76, 8.36, 33.16], [-5.11, 5.66, 33.16], [-7.72, 6.58, 33.13], [-6.06, 9.89, 33.14], [-7.36, 3.89, 32.49], [-3.07, 6.33, 32.1], [-5.25, 2.83, 31.58], [-5.84, 7.71, 31.26], [-8.09, 5.96, 30.5], [-5.78, 10.54, 30.5], [-3.47, 9.04, 30.5], [-5.51, 5.02, 30.5], [-3.15, 6.36, 29.75], [-7.36, 3.89, 29.53], [-5.94, 7.63, 28.9], [-5.26, 2.9, 28.51], [-3.92, 8.39, 27.88], [-5.26, 5.63, 27.68], [-7.85, 6.6, 27.86], [-6.23, 9.86, 27.92], [-7.63, 3.9, 27.21], [-3.16, 6.43, 26.77], [-5.45, 3.05, 26.14], [-6.02, 7.78, 26.01], [-3.32, 3.66, 25.17], [-1.02, 8.35, 25.04], [-3.64, 9.02, 25.24], [-5.56, 5.23, 24.94], [-2.95, 6.35, 24.51], [-7.56, 3.94, 24.68], [-10.01, 5.21, 36.66], [-10.5, 10.04, 36.34], [-12.78, 8.37, 35.83], [-10.54, 12.87, 35.84], [-8.23, 11.41, 35.85], [-10.23, 7.39, 35.85], [-7.9, 8.74, 35.04], [-12.14, 6.28, 34.87], [-10.76, 10.16, 34.15], [-10.03, 5.23, 33.89], [-8.65, 10.8, 33.16], [-10.0, 8.1, 33.16], [-12.61, 9.02, 33.13], [-10.95, 12.34, 33.14], [-12.24, 6.33, 32.49], [-7.95, 8.77, 32.1], [-10.13, 5.27, 31.58], [-10.72, 10.15, 31.26], [-12.98, 8.41, 30.5], [-10.66, 12.98, 30.5], [-8.36, 11.49, 30.5], [-10.4, 7.46, 30.5], [-8.03, 8.8, 29.75], [-12.25, 6.33, 29.48], [-10.93, 10.08, 28.91], [-10.17, 5.27, 28.5], [-8.85, 10.75, 27.92], [-10.17, 8.13, 27.8], [-12.8, 8.98, 27.68], [-11.06, 12.3, 27.9], [-12.4, 6.31, 27.16], [-8.07, 8.76, 26.82], [-10.31, 5.31, 26.13], [-10.93, 10.19, 25.88], [-8.23, 6.14, 25.2], [-6.04, 10.5, 25.23], [-8.57, 11.46, 25.25], [-10.64, 7.48, 25.1], [-8.36, 8.87, 24.55], [-12.43, 6.24, 24.32]], "largest_force_eV_per_A": 0.05}, "run_times": ["structure search with the learned potential PET-MAD and D3 (260 atoms): 412 s on 16 vCPUs (AMD EPYC).", "r²SCAN+rVV10 potentials and edges of a bulk crystal in our DFT code (2 atoms): 3 s on 16 vCPUs (AMD EPYC).", "HSE06 band edges of a bulk crystal in our DFT code (2 atoms): 4 s on 16 vCPUs (AMD EPYC).", "r²SCAN+rVV10 relaxation of a slab in our DFT code, 3 runs (120 to 260 atoms): 80 to 860 s each on 16 vCPUs (AMD EPYC, Intel Xeon).", "r²SCAN+rVV10 single point of a slab in our DFT code, 3 runs (120 to 260 atoms): 59 to 608 s each on 16 vCPUs (AMD EPYC)."]}